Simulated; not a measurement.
{"formula": "Sr10RhRu4O20", "space_group": "I4/m", "property": "Bader charges", "method": {"name": "r²SCAN, with Bader's analysis of the density", "program": "our DFT code", "known_error": "In our tests on over 100 crystals, our DFT code's and VASP's mean charges of an element differed by 0.01 e in the median, and by about 0.3 e at most, in perchlorates, where our DFT code's match a calculation with all the electrons."}, "notes": ["Sites are numbered by element in the order of the structure's list, and are given only where an element's atoms differ by 0.05 e or more.", "A Bader charge is not an oxidation state: in a salt it's usually smaller, and in an alloy it also counts how the atoms share the space.", "Our own script averages the atoms' charges, and gives any maximum of the density on a bond between two like atoms of a non-metal or metalloid to those atoms.", "Electrons between the atoms, as in an electride, count as an atom's unless the density has a maximum there.", "The remaining notes are on the crystal's structure and ground state.", "Without a U, r²SCAN can turn an insulating oxide or halide with moments into a metal.", "r²SCAN can give a metal moments that are too large, or that the real one lacks, and can choose the wrong order."], "caution": "The crystal's structure or ground state is in some doubt; see the notes after the results.", "structure": {"cell": {"a": 8.725, "c": 12.632}, "sites": [["Sr", "4e", 0, 0, 0.3541], ["Sr", "16i", 0.099, 0.2962, 0.1452], ["Rh", "2a", 0, 0, 0], ["Ru", "8h", 0.1995, 0.5991, 0], ["O", "4c", 0, 0.5, 0], ["O", "4e", 0, 0, 0.164], ["O", "8h", 0.0981, 0.7953, 0], ["O", "8h", 0.2992, 0.4001, 0], ["O", "16i", 0.0998, 0.2978, 0.339]], "relaxed_in": "r²SCAN", "starting_structure": "a guess, made by putting other elements into another crystal's structure, and relaxing or resizing it with learned potentials"}, "values": {"mean_charges_e": {"Sr": 1.6, "Rh": 1.45, "Ru": 1.88, "O": -1.25}, "charges_of_unlike_sites_e": {"O1": -1.16, "O2": -1.33, "O3": -1.17, "O4": -1.17, "O5": -1.33}, "mean_basin_volumes_Å3": {"Sr": 16.4, "Rh": 10.8, "Ru": 10.0, "O": 13.3}}, "ground_state": {"method": "r²SCAN", "program": "our DFT code", "energy_above_hull_meV_per_atom": 0, "magnetic_order": "ferromagnetic", "kind_of_order_is_decided_in_this_method": false}, "notes_on_the_results": {"notes": ["The remaining notes are on the crystal's structure and ground state.", "The magnetic order is undecided, since the lowest states are too close to rank with confidence.", "The ground state leaves out spin–orbit coupling, which is strong on Ru, and can change or remove the moments, and with them the order and any gap."]}, "run_times": {"this_property": ["Our DFT code, r²SCAN single point with Bader charges (35 atoms, 200 k-points, spin-polarised): 52 s on 16 vCPUs (AMD EPYC)."]}}